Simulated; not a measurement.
{"formula": "Ag2Mg3(AsO4)3", "space_group": "C2/c", "property": "magnetic ground state among collinear orders", "method": {"name": "r²SCAN", "program": "dft", "known_error": "On insulators without a U in our tests, it told rightly whether a magnet has a net moment or is an antiferromagnet in 124 of 135, missed measured ordered moments by 0.4 μB on average, and gave an order to 9 of 22 that really have none. Its competing phases and elements may have used any of our builds. Put on one zero, their energies agreed within 0.13 meV per atom in nine of ten, but about one magnetic run in fifty ended in another state."}, "notes": ["The moments are spins alone, and a site's is that within a sphere whose radius is about 0.4 of its atom's shortest bond.", "A label such as Ag2 counts that element's sites, in the structure's order."], "caution": "Some of these results are doubtful; see the notes after them.", "structure": {"cell": {"a": 12.275, "b": 13.155, "c": 6.673, "beta": 112.75}, "sites": [["Ag", "4a", 0, 0, 0], ["Ag", "4e", 0, 0.4959, 0.25], ["Mg", "4e", 0, 0.7496, 0.25], ["Mg", "8f", 0.2177, 0.1585, 0.6254], ["As", "4e", 0, 0.2778, 0.25], ["As", "8f", 0.2381, 0.1182, 0.1284], ["O", "8f", 0.0389, 0.2089, 0.4795], ["O", "8f", 0.1048, 0.3659, 0.2578], ["O", "8f", 0.1145, 0.3784, 0.8135], ["O", "8f", 0.162, 0.1685, 0.8811], ["O", "8f", 0.1914, 0.0029, 0.628], ["O", "8f", 0.217, 0.1878, 0.3216]], "relaxed_in": "r²SCAN", "starting_structure": "a guess, made by putting other elements into another crystal's structure, and relaxing or resizing it with learned potentials"}, "values": {"magnetic_order": "antiferromagnetic", "kind_of_order_is_decided_in_this_method": false, "net_moment_μB_per_formula_unit": 0.0, "site_moments_μB": {"Ag2": [0.47, -0.47], "O2": [0.13, -0.13], "O3": [0.09, -0.09]}, "list_of_orders": [{"order": "the ground state's order (spins opposed in all of the Ag2–Ag2 pairs at 3.34 Å and all at 8.65 Å)", "energy_meV_per_magnetic_atom": -0.8}, {"order": "spins opposed in all of the Ag2–Ag2 pairs at 3.34 Å and none at 8.65 Å", "energy_meV_per_magnetic_atom": -0.8}, {"order": "spins opposed in all of the Ag2–Ag2 pairs at 3.34 Å and half at 8.65 Å", "energy_meV_per_magnetic_atom": -0.8}, {"order": "spins opposed in half of the Ag2–Ag2 pairs at 3.34 Å and half at 8.65 Å", "energy_meV_per_magnetic_atom": -0.4}, {"order": "parallel spins", "energy_meV_per_magnetic_atom": 0}]}, "ground_state": {"method": "r²SCAN", "program": "dft", "energy_above_hull_meV_per_atom": 0}, "notes_on_the_results": {"notes": ["By their coarse meshes of k-points, the list's energies can be several meV off.", "The lowest orders that were compared lie within 1 meV per magnetic atom of each other, so in this method the crystal would order only below about 10 K, if at all, unless other pairs of spins couple more strongly.", "The magnetic order is undecided, since the lowest states are too close to rank with confidence. One of them has a net moment of 1.0 μB per formula unit, and the values are for another. Spins are opposed in all of the Ag2–Ag2 pairs at 3.34 Å. The spins form alternating (001) layers, 3.1 Å apart.", "This is the lowest state found from ten collinear starts. The list's distances and energies, per magnetic atom, are from rougher runs with fewer k-points, on the structure relaxed from parallel spins. With the full k-points, and relaxed only where that promised a gain, this state lies 0.8 meV per magnetic atom below parallel spins. Relaxing this order promised next to no gain, so its structure is the one to which the parallel start relaxed. In the rougher runs, an opposed order at −0.8 meV per magnetic atom has a gap in r²SCAN that is 0.05 eV wider than parallel spins'. The list leaves out further states, from −0.4 up. The atoms that count as magnetic here are half of the Ag.", "Without a U, the gap in r²SCAN of a compound with moments on an open d shell can be several times too narrow."]}}